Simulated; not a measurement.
{"series": "Wet etching by OH⁻, with 3 further water molecules: Si(OH)₂ in a ring of O and SiH₂", "what_changes": "the ring's size", "about": "These values are gathered from the members' own records, and the series may have further members that aren't given here. A pair of members is compared in the methods that have both. The methods disagree on it if two put it in opposite orders, each by more than any stated margin, and it's otherwise too close to tell if one is within that margin. Signs are counted likewise. A percentage is null where the mean size is within the margin. Agreement between methods doesn't show that they're right.", "quantities": [{"quantity": "the free-energy barrier at 25 °C, in kJ/mol, as the largest rise from the separate reactants, their complex or an intermediate", "methods_and_checks": ["Each cluster is a free molecule, whose name gives the bond that breaks after a dash, or as atoms 1 and 2 of its SMILES, and one step's rate isn't a film's etch rate. The functionals' values are def2-TZVPD single points by PySCF 2.15.1, in SMD water unless another continuum is named, on B3LYP-D4's structures, which a learned potential proposed, and with B3LYP-D4's vibrations. Any CCSD(T) is Psi4 1.11's DLPNO, with MP2's correction to the basis limit and ωB97M-V's solvation. The separate reactants are the cluster alone, and the etchant with its waters, each at 1 mol/L but for water, which is pure. Every method's barrier is along the path whose top is the lowest found by ωB97M-V, though it may start from a minimum beside that path, and every method's highest free energy is on that same path, which needn't be the lowest by the other methods. These calculations missed their check against measurements. ωB97M-V's barriers are 13 kJ/mol (17%) off on average for molecules in water, and order 49 of 53 clearly different pairs rightly, but its differences are about as far off as the measured ones are large. Against films' etch rates it's 27 kJ/mol (30%) off for Si, Ge and their compounds, and 44 (54%) too low for metals' oxides. It orders only 24 of 35 clear pairs of films rightly, and wrongly makes nitride faster than silica in dilute HF, and Ge slower than Si in H₂O₂.", "Water's own path also runs in such a bath, so a barrier above water's doesn't mean that this etchant slows the step."], "members": [{"member": "Si(OH)₂–O in the ring Si(OH)₂O(SiH₂O)", "note": "Associative.", "ωB97M-V": 40.8, "PBE0-D3(BJ)": 43.8, "r²SCAN-D4": 38.7, "LC-ωPBE-D3(BJ)": 40.3, "CCSD(T)": 47.1, "ωB97M-V in C-PCM": 45.3}, {"member": "Si(OH)₂–O in the ring Si(OH)₂O(SiH₂O)₂", "note": "Associative.", "ωB97M-V": 57.4, "PBE0-D3(BJ)": 60.9, "r²SCAN-D4": 55.7, "LC-ωPBE-D3(BJ)": 56.3, "ωB97M-V in C-PCM": 54.9}, {"member": "Si(OH)₂–O in the ring Si(OH)₂O(SiH₂O)₃", "note": "Associative.", "ωB97M-V": 65.3, "PBE0-D3(BJ)": 71.5, "r²SCAN-D4": 65.2, "LC-ωPBE-D3(BJ)": 69.5, "ωB97M-V in C-PCM": 59.1}, {"member": "Si(OH)₂–O in the ring Si(OH)₂O(SiH₂O)₄", "note": "Associative.", "ωB97M-V": 61.5, "PBE0-D3(BJ)": 68.4, "r²SCAN-D4": 61.9, "LC-ωPBE-D3(BJ)": 65.4, "ωB97M-V in C-PCM": 56.9}], "agreement": {"margin": 4.0, "all methods": {"on_each_member's_sign": {"agree": 4, "disagree": 0}, "on_each_pair's_order": {"agree": 4, "disagree": 0, "too_close_to_tell": 2}}, "PBE0-D3(BJ) against ωB97M-V": {"on_each_member's_sign": {"agree": 4, "disagree": 0}, "on_each_pair's_order": {"agree": 5, "disagree": 0, "too_close_to_tell": 1}, "mean_difference": 4.9, "mean_absolute_difference_as_percent_of_the_mean_size": 8.7, "mean_absolute_difference_in_changes_between_members_as_percent_of_their_mean_size": 18.6}, "r²SCAN-D4 against ωB97M-V": {"on_each_member's_sign": {"agree": 4, "disagree": 0}, "on_each_pair's_order": {"agree": 5, "disagree": 0, "too_close_to_tell": 1}, "mean_difference": -0.875, "mean_absolute_difference_as_percent_of_the_mean_size": 1.9, "mean_absolute_difference_in_changes_between_members_as_percent_of_their_mean_size": 11.7}, "LC-ωPBE-D3(BJ) against ωB97M-V": {"on_each_member's_sign": {"agree": 4, "disagree": 0}, "on_each_pair's_order": {"agree": 5, "disagree": 0, "too_close_to_tell": 1}, "mean_difference": 1.63, "mean_absolute_difference_as_percent_of_the_mean_size": 4.3, "mean_absolute_difference_in_changes_between_members_as_percent_of_their_mean_size": 26.2}, "ωB97M-V in C-PCM against ωB97M-V": {"on_each_member's_sign": {"agree": 4, "disagree": 0}, "on_each_pair's_order": {"agree": 4, "disagree": 0, "too_close_to_tell": 2}, "mean_difference": -2.2, "mean_absolute_difference_as_percent_of_the_mean_size": 7.9, "mean_absolute_difference_in_changes_between_members_as_percent_of_their_mean_size": 44.1}}}, {"quantity": "the path's highest free energy above the separate reactants at 25 °C, in kJ/mol", "methods_and_checks": ["Each cluster is a free molecule, whose name gives the bond that breaks after a dash, or as atoms 1 and 2 of its SMILES, and one step's rate isn't a film's etch rate. The functionals' values are def2-TZVPD single points by PySCF 2.15.1, in SMD water unless another continuum is named, on B3LYP-D4's structures, which a learned potential proposed, and with B3LYP-D4's vibrations. Any CCSD(T) is Psi4 1.11's DLPNO, with MP2's correction to the basis limit and ωB97M-V's solvation. The separate reactants are the cluster alone, and the etchant with its waters, each at 1 mol/L but for water, which is pure. Every method's barrier is along the path whose top is the lowest found by ωB97M-V, though it may start from a minimum beside that path, and every method's highest free energy is on that same path, which needn't be the lowest by the other methods. These calculations missed their check against measurements. ωB97M-V's barriers are 13 kJ/mol (17%) off on average for molecules in water, and order 49 of 53 clearly different pairs rightly, but its differences are about as far off as the measured ones are large. Against films' etch rates it's 27 kJ/mol (30%) off for Si, Ge and their compounds, and 44 (54%) too low for metals' oxides. It orders only 24 of 35 clear pairs of films rightly, and wrongly makes nitride faster than silica in dilute HF, and Ge slower than Si in H₂O₂.", "Water's own path also runs in such a bath, so a barrier above water's doesn't mean that this etchant slows the step."], "members": [{"member": "Si(OH)₂–O in the ring Si(OH)₂O(SiH₂O)", "ωB97M-V": 10.4, "PBE0-D3(BJ)": 11.6, "r²SCAN-D4": 3.2, "LC-ωPBE-D3(BJ)": 15.6, "CCSD(T)": 17.1, "ωB97M-V in C-PCM": 11.2}, {"member": "Si(OH)₂–O in the ring Si(OH)₂O(SiH₂O)₂", "ωB97M-V": 40.5, "PBE0-D3(BJ)": 42.8, "r²SCAN-D4": 33.4, "LC-ωPBE-D3(BJ)": 45.4, "ωB97M-V in C-PCM": 33.6}, {"member": "Si(OH)₂–O in the ring Si(OH)₂O(SiH₂O)₃", "ωB97M-V": 42.3, "PBE0-D3(BJ)": 47.9, "r²SCAN-D4": 38.7, "LC-ωPBE-D3(BJ)": 49.5, "ωB97M-V in C-PCM": 35.4}, {"member": "Si(OH)₂–O in the ring Si(OH)₂O(SiH₂O)₄", "ωB97M-V": 34.1, "PBE0-D3(BJ)": 40.7, "r²SCAN-D4": 30.5, "LC-ωPBE-D3(BJ)": 42.0, "ωB97M-V in C-PCM": 29.6}], "agreement": {"margin": 4.0, "all methods": {"on_each_member's_sign": {"agree": 3, "disagree": 0, "too_close_to_tell": 1}, "on_each_pair's_order": {"agree": 4, "disagree": 0, "too_close_to_tell": 2}}, "PBE0-D3(BJ) against ωB97M-V": {"on_each_member's_sign": {"agree": 4, "disagree": 0}, "on_each_pair's_order": {"agree": 4, "disagree": 0, "too_close_to_tell": 2}, "mean_difference": 3.92, "mean_absolute_difference_as_percent_of_the_mean_size": 12.3, "mean_absolute_difference_in_changes_between_members_as_percent_of_their_mean_size": 19.1}, "r²SCAN-D4 against ωB97M-V": {"on_each_member's_sign": {"agree": 3, "disagree": 0, "too_close_to_tell": 1}, "on_each_pair's_order": {"agree": 4, "disagree": 0, "too_close_to_tell": 2}, "mean_difference": -5.37, "mean_absolute_difference_as_percent_of_the_mean_size": 16.9, "mean_absolute_difference_in_changes_between_members_as_percent_of_their_mean_size": 14.0}, "LC-ωPBE-D3(BJ) against ωB97M-V": {"on_each_member's_sign": {"agree": 4, "disagree": 0}, "on_each_pair's_order": {"agree": 4, "disagree": 0, "too_close_to_tell": 2}, "mean_difference": 6.3, "mean_absolute_difference_as_percent_of_the_mean_size": 19.8, "mean_absolute_difference_in_changes_between_members_as_percent_of_their_mean_size": 10.8}, "ωB97M-V in C-PCM against ωB97M-V": {"on_each_member's_sign": {"agree": 4, "disagree": 0}, "on_each_pair's_order": {"agree": 4, "disagree": 0, "too_close_to_tell": 2}, "mean_difference": -4.38, "mean_absolute_difference_as_percent_of_the_mean_size": 15.0, "mean_absolute_difference_in_changes_between_members_as_percent_of_their_mean_size": 25.0}}}]}